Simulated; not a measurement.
{"material": "P-3m1 La₂O₃(0001) on P3₁21 BaZnO₂(10-10)", "family": "junctions of semiconductors and insulators", "design": {"substrate": "BaZnO2", "film": "La2O3", "fit": 1}, "method": "One abrupt interface between two stoichiometric slabs in vacuum, at 0 K, with the film strained to the substrate. Each crystal was relaxed beforehand in r²SCAN+rVV10 in VASP. The learned potential PET-MAD ranked its faces and endings, and with D3 chose the arrangement, and but for a ferromagnet set the film's thinning and inner displacements and each slab's far face, which DFT holds as they are. r²SCAN+rVV10 in our DFT code (PAW, 480 eV, dipole correction) relaxed up to 6 Å on each side of the interface, and the same atoms of each slab alone, for up to three pairs of endings. The values are those of the pair with the highest work of separation less what its two cuts cost in the potential. Band edges are those of the unstrained bulk crystals in HSE06, plus any spin–orbit shift from r²SCAN in VASP, lined up by the atoms' potentials in each slab's middle, and followed to the interface along any field there.", "check_against_measurements": {"summary": "The valence offsets were compared with published measurements on 103 pairs, whatever face was measured, and the conduction offsets on 40, many of them derived from measured gaps. They were 0.91 and 0.93 eV off (root mean square). Half of the valence offsets were within 0.38 eV, but 19 missed by over 1 eV, and the worst by 3.9 eV. Sorted afterwards, those with a face that is said to be made neutral by a partly filled plane, or with a warning of a field, did no better than predicting no change, and those with a gap of over 6 eV were about 1.2 eV off. The work and the dipole are unchecked. About a fifth of the library was added after this comparison: most of its magnets, ordered alloys and semimetals, every crystal of over 24 atoms, and those with Pr, Nd or a noble gas.", "properties": {"valence offset": {"bar": "missed, with a mean error in a change of 0.92 eV, against a bar of 0.35 and 1.76 for predicting no change", "least_change_taken_as_resolved": "0.95 eV"}, "conduction offset": {"bar": "missed, with a mean error in a change of 0.70 eV, against a bar of 0.35 and 1.42 for predicting no change", "least_change_taken_as_resolved": "0.95 eV"}}}, "known_limit": "Where a line on other endings gives only their values, their warnings weren't printed. Such an ending may have a field, charge in its bands, next to no gap or rearranged atoms, as about half of those in a test of junctions did.", "warnings": ["Nothing tests whether the two crystals would react, or whether this interface could be grown. Other faces, endings or oxygen contents can give very different values."], "substrate": {"formula": "BaZnO2", "space_group": "P3_121", "lattice_lengths_A": [5.863, 5.863, 6.701], "face": "(10-10)", "cells_in_the_ending": 1, "outer_planes_before_relaxing": "ZnO, ZnO at 0.8 Å, BaO at 1.3 Å, O at 2.3 Å", "hse06_gap_eV": 3.98, "spin_orbit_coupling_included": true, "bare_ionisation_energy_eV": 6.23, "bare_electron_affinity_eV": 2.25}, "film": {"formula": "La2O3", "space_group": "P-3m1", "lattice_lengths_A": [3.924, 3.924, 6.077], "face": "(0001)", "cells_in_the_ending": 1, "outer_planes_before_relaxing": "O, La at 0.7 Å, O at 2.1 Å", "hse06_gap_eV": 5.27, "spin_orbit_coupling_included": true, "bare_ionisation_energy_eV": 6.46, "bare_electron_affinity_eV": 1.19}, "fit": "6 cells of La₂O₃(0001) on 2 of BaZnO₂(10-10), with [1-100] along [0001], in 78.6 Å² and 186 atoms; the film is strained by −0.4% and −1.4% in the plane and +1.4% along its normal", "values": {"valence_offset_eV": -0.47, "conduction_offset_eV": 0.83, "work_of_separation_J_per_m2": 1.19, "shortest_distance_across_A": 1.94, "interface_dipole_eV": -0.23, "alignment": "straddling (type I), with the lower conduction edge in BaZnO₂ and the higher valence edge in BaZnO₂"}, "standard_errors": {}, "definitions": {"valence_offset_eV": "The film's valence edge less the substrate's.", "conduction_offset_eV": "The film's conduction edge less the substrate's.", "work_of_separation_J_per_m2": "The energy to part the interface into two relaxed slabs, with the film still strained.", "shortest_distance_across_A": "The shortest distance between an atom of the substrate and one of the film.", "interface_dipole_eV": "How far joining raises the film's levels against the substrate's, from where a common vacuum level puts them."}, "search": ["the learned potential PET-MAD, with D3's dispersion, relaxed 48 placings of 3 pairs of endings, and has a work of separation of 1.32 J/m² for this one", "BaZnO₂ ends, before relaxing and in one cell of its face, in ZnO, ZnO at 0.8 Å, BaO at 1.3 Å, O at 2.3 Å", "La₂O₃ ends, before relaxing and in one cell of its face, in O, La at 0.7 Å, O at 2.1 Å"], "other_endings": ["in the same DFT with BaZnO₂ ending in O, BaZn at 0.6 Å, O at 1.3 Å, BaO at 2.3 Å, which ranks 0.19 J/m² behind: valence offset −0.21 eV, conduction offset +1.08 eV, dipole +0.88 eV and work of separation 1.03 J/m²", "in the same DFT with BaZnO₂ ending in BaO, O at 1.1 Å, BaZn at 1.8 Å, O at 2.4 Å, which ranks 0.50 J/m² behind: valence offset −0.23 eV, conduction offset +1.06 eV, dipole +2.10 eV and work of separation 0.69 J/m²"], "bonding": "shortest distance across 1.94 Å (O–Zn, the film's atom first); contacts within 1.17 times their covalent radii and 0.7 Å of both atoms' shortest: O–Zn 5.1 per nm² at 1.94–2.10 Å, La–O 7.6 per nm² at 2.35–3.00 Å, O–Ba 1.3 per nm² at 2.78 Å", "structure": {"cell_A": [[0.0, 6.701, 0.0], [-11.726, 0.0, 0.0], [0.0, 0.0, 51.2]], "symbols": "Ba O O Ba Zn O O Ba Zn O O Zn Ba O O Ba Zn O O Ba Zn O O Zn Ba O O Ba Zn O O Ba Zn O O Zn Ba O O Ba Zn O O Ba Zn O O Zn Ba O O Ba Zn O O Ba Zn O O Zn Ba O O Ba Zn O O Ba Zn O O Zn Ba O O Ba Zn O O Ba Zn O O Zn Ba O O Ba Zn O O Ba Zn O O Zn O La O La O O La O La O O La O La O O La O La O O La O La O O La O La O O La O La O O La O La O O La O La O O La O La O O La O La O O La O La O O La O La O O La O La O O La O La O O La O La O O La O La O O La O La O", "substrate_atoms": 96, "positions_from_the_learned_potential_A": [[-4.89, 6.28, 6.61], [-1.33, 0.01, 7.09], [-3.76, 4.28, 7.59], [-2.12, 2.22, 8.23], [-2.38, 5.58, 8.19], [-3.83, 0.32, 8.81], [-1.62, 4.76, 9.77], [-4.83, 4.46, 9.99], [-4.68, 1.11, 10.33], [-0.52, 1.98, 10.35], [-3.42, 2.49, 11.13], [-1.71, 3.36, 11.19], [-1.92, 0.01, 11.55], [-4.55, 6.44, 11.8], [-0.82, 4.19, 12.67], [-4.96, 2.23, 13.3], [-5.36, 5.58, 13.3], [-0.82, 0.28, 13.94], [-4.54, 4.75, 14.82], [-1.92, 4.47, 15.06], [-1.72, 1.12, 15.41], [-3.44, 1.96, 15.45], [-0.51, 2.51, 16.23], [-4.65, 3.35, 16.28], [-4.85, 0.0, 16.62], [-1.6, 6.42, 16.87], [-3.75, 4.19, 17.75], [-2.03, 2.23, 18.38], [-2.43, 5.58, 18.38], [-3.75, 0.28, 19.01], [-1.6, 4.75, 19.89], [-4.85, 4.47, 20.14], [-4.65, 1.12, 20.49], [-0.51, 1.96, 20.53], [-3.42, 2.48, 21.33], [-1.71, 3.37, 21.39], [-1.89, 0.04, 21.63], [-4.58, 6.43, 22.01], [-0.84, 4.24, 22.88], [-4.96, 1.99, 23.56], [-5.38, 5.46, 23.45], [-0.8, 0.4, 24.02], [-4.52, 4.45, 24.83], [-2.09, 4.94, 25.13], [-1.28, 1.42, 25.55], [-3.16, 1.66, 25.9], [-0.48, 3.05, 26.35], [-4.41, 3.14, 26.27], [-10.75, 6.28, 6.61], [-7.2, 0.01, 7.09], [-9.62, 4.28, 7.59], [-7.98, 2.22, 8.23], [-8.24, 5.58, 8.19], [-9.69, 0.32, 8.81], [-7.49, 4.76, 9.77], [-10.69, 4.46, 9.99], [-10.54, 1.11, 10.33], [-6.38, 1.98, 10.35], [-9.29, 2.49, 11.13], [-7.57, 3.36, 11.19], [-7.78, 0.01, 11.55], [-10.41, 6.44, 11.8], [-6.68, 4.19, 12.67], [-10.82, 2.23, 13.3], [-11.22, 5.58, 13.3], [-6.68, 0.28, 13.94], [-10.4, 4.75, 14.82], [-7.78, 4.47, 15.06], [-7.58, 1.12, 15.41], [-9.3, 1.96, 15.45], [-6.37, 2.51, 16.23], [-10.51, 3.35, 16.28], [-10.71, 0.0, 16.62], [-7.47, 6.42, 16.87], [-9.61, 4.19, 17.75], [-7.89, 2.23, 18.38], [-8.29, 5.58, 18.38], [-9.61, 0.28, 19.01], [-7.47, 4.75, 19.89], [-10.71, 4.47, 20.14], [-10.51, 1.12, 20.49], [-6.37, 1.96, 20.53], [-9.28, 2.5, 21.26], [-7.55, 3.33, 21.35], [-7.83, 6.65, 21.76], [-10.45, 6.45, 21.87], [-6.64, 4.06, 22.85], [-10.69, 2.31, 23.4], [-11.23, 5.69, 23.43], [-6.87, 0.11, 24.21], [-9.93, 4.87, 24.52], [-7.49, 4.44, 25.34], [-7.7, 1.09, 25.65], [-9.37, 2.18, 25.69], [-6.15, 2.24, 26.23], [-10.54, 3.99, 26.0], [-6.56, 1.99, 44.59], [-8.51, 0.88, 43.94], [-6.55, 6.46, 42.39], [-6.56, 1.97, 40.88], [-8.51, 0.87, 40.19], [-6.56, 1.97, 38.43], [-8.51, 0.86, 37.76], [-6.56, 6.44, 36.24], [-6.56, 1.96, 34.72], [-8.51, 0.86, 34.05], [-6.54, 1.97, 32.33], [-8.47, 0.93, 31.61], [-6.71, 6.45, 30.25], [-6.54, 2.03, 28.53], [-8.27, 0.49, 27.57], [-10.47, 1.99, 44.59], [-0.7, 0.88, 43.94], [-10.46, 6.46, 42.39], [-10.47, 1.97, 40.88], [-0.69, 0.87, 40.19], [-10.47, 1.97, 38.43], [-0.69, 0.86, 37.76], [-10.47, 6.44, 36.24], [-10.47, 1.96, 34.72], [-0.69, 0.86, 34.05], [-10.51, 1.94, 32.24], [-0.69, 0.78, 31.5], [-10.64, 6.31, 29.83], [-10.42, 1.62, 27.74], [-0.72, 0.29, 27.24], [-8.51, 5.34, 44.59], [-10.47, 4.23, 43.94], [-8.51, 3.11, 42.39], [-8.51, 5.32, 40.88], [-10.46, 4.22, 40.19], [-8.51, 5.32, 38.43], [-10.47, 4.21, 37.76], [-8.51, 3.09, 36.24], [-8.51, 5.32, 34.72], [-10.47, 4.21, 34.05], [-8.61, 5.33, 32.23], [-10.47, 4.15, 31.61], [-8.29, 3.03, 30.15], [-8.47, 5.28, 28.92], [-10.17, 4.06, 27.89], [-2.65, 1.99, 44.59], [-4.61, 0.88, 43.94], [-2.65, 6.46, 42.39], [-2.65, 1.97, 40.88], [-4.6, 0.87, 40.19], [-2.65, 1.97, 38.43], [-4.6, 0.86, 37.76], [-2.65, 6.44, 36.24], [-2.65, 1.96, 34.72], [-4.6, 0.86, 34.05], [-2.64, 1.91, 32.2], [-4.65, 0.93, 31.53], [-2.28, 6.11, 29.92], [-2.48, 1.78, 28.25], [-4.51, 0.93, 28.82], [-0.7, 5.34, 44.59], [-2.65, 4.23, 43.94], [-0.69, 3.11, 42.39], [-0.7, 5.32, 40.88], [-2.65, 4.22, 40.19], [-0.69, 5.32, 38.43], [-2.65, 4.21, 37.76], [-0.69, 3.09, 36.24], [-0.69, 5.32, 34.72], [-2.65, 4.21, 34.05], [-0.66, 5.26, 32.28], [-2.67, 4.18, 31.59], [-0.9, 2.95, 29.84], [-0.66, 5.01, 28.55], [-3.1, 4.06, 27.57], [-4.6, 5.34, 44.59], [-6.56, 4.23, 43.94], [-4.6, 3.11, 42.39], [-4.61, 5.32, 40.88], [-6.56, 4.22, 40.19], [-4.6, 5.32, 38.43], [-6.56, 4.21, 37.76], [-4.6, 3.09, 36.24], [-4.6, 5.32, 34.72], [-6.56, 4.21, 34.05], [-4.55, 5.42, 32.27], [-6.53, 4.25, 31.67], [-4.74, 3.4, 30.24], [-4.64, 5.3, 28.76], [-6.58, 4.4, 27.93]], "relaxed_positions_A": [[-4.89, 6.28, 6.61], [-1.33, 0.01, 7.09], [-3.76, 4.28, 7.59], [-2.12, 2.22, 8.23], [-2.38, 5.58, 8.19], [-3.83, 0.32, 8.81], [-1.62, 4.76, 9.77], [-4.83, 4.46, 9.99], [-4.68, 1.11, 10.33], [-0.52, 1.98, 10.35], [-3.42, 2.49, 11.13], [-1.71, 3.36, 11.19], [-1.92, 0.01, 11.55], [-4.55, 6.44, 11.8], [-0.82, 4.19, 12.67], [-4.96, 2.23, 13.3], [-5.36, 5.58, 13.3], [-0.82, 0.28, 13.94], [-4.54, 4.75, 14.82], [-1.92, 4.47, 15.06], [-1.72, 1.12, 15.41], [-3.44, 1.96, 15.45], [-0.51, 2.51, 16.23], [-4.65, 3.35, 16.28], [-4.85, 0.0, 16.62], [-1.6, 6.42, 16.87], [-3.75, 4.19, 17.75], [-2.03, 2.23, 18.38], [-2.43, 5.58, 18.38], [-3.75, 0.28, 19.01], [-1.6, 4.75, 19.89], [-4.85, 4.47, 20.14], [-4.65, 1.12, 20.49], [-0.51, 1.96, 20.53], [-3.43, 2.49, 21.33], [-1.71, 3.37, 21.39], [-1.9, 0.04, 21.64], [-4.57, 6.43, 22.01], [-0.83, 4.25, 22.87], [-4.97, 2.02, 23.55], [-5.38, 5.48, 23.45], [-0.8, 0.41, 24.02], [-4.52, 4.46, 24.84], [-2.08, 4.91, 25.1], [-1.26, 1.42, 25.54], [-3.15, 1.69, 25.87], [-0.5, 3.05, 26.39], [-4.42, 3.15, 26.28], [-10.75, 6.28, 6.61], [-7.2, 0.01, 7.09], [-9.62, 4.28, 7.59], [-7.98, 2.22, 8.23], [-8.24, 5.58, 8.19], [-9.69, 0.32, 8.81], [-7.49, 4.76, 9.77], [-10.69, 4.46, 9.99], [-10.54, 1.11, 10.33], [-6.38, 1.98, 10.35], [-9.29, 2.49, 11.13], [-7.57, 3.36, 11.19], [-7.78, 0.01, 11.55], [-10.41, 6.44, 11.8], [-6.68, 4.19, 12.67], [-10.82, 2.23, 13.3], [-11.22, 5.58, 13.3], [-6.68, 0.28, 13.94], [-10.4, 4.75, 14.82], [-7.78, 4.47, 15.06], [-7.58, 1.12, 15.41], [-9.3, 1.96, 15.45], [-6.37, 2.51, 16.23], [-10.51, 3.35, 16.28], [-10.71, 0.0, 16.62], [-7.47, 6.42, 16.87], [-9.61, 4.19, 17.75], [-7.89, 2.23, 18.38], [-8.29, 5.58, 18.38], [-9.61, 0.28, 19.01], [-7.47, 4.75, 19.89], [-10.71, 4.47, 20.14], [-10.51, 1.12, 20.49], [-6.37, 1.96, 20.53], [-9.28, 2.51, 21.26], [-7.56, 3.33, 21.35], [-7.82, 6.66, 21.74], [-10.43, 6.44, 21.87], [-6.64, 4.07, 22.85], [-10.7, 2.32, 23.39], [-11.22, 5.71, 23.44], [-6.87, 0.12, 24.21], [-9.95, 4.87, 24.55], [-7.49, 4.45, 25.33], [-7.71, 1.1, 25.65], [-9.38, 2.19, 25.7], [-6.16, 2.26, 26.21], [-10.52, 3.94, 26.02], [-6.56, 1.99, 44.59], [-8.51, 0.88, 43.94], [-6.55, 6.45, 42.4], [-6.56, 1.96, 40.88], [-8.51, 0.86, 40.19], [-6.56, 1.96, 38.43], [-8.51, 0.86, 37.76], [-6.56, 6.43, 36.24], [-6.56, 1.96, 34.72], [-8.51, 0.85, 34.05], [-6.54, 1.96, 32.33], [-8.48, 0.92, 31.6], [-6.7, 6.44, 30.24], [-6.55, 2.01, 28.51], [-8.28, 0.48, 27.57], [-10.47, 1.99, 44.59], [-0.7, 0.88, 43.94], [-10.46, 6.45, 42.4], [-10.47, 1.96, 40.88], [-0.69, 0.86, 40.19], [-10.47, 1.96, 38.43], [-0.69, 0.86, 37.76], [-10.47, 6.43, 36.24], [-10.47, 1.96, 34.72], [-0.69, 0.85, 34.05], [-10.5, 1.94, 32.24], [-0.69, 0.78, 31.48], [-10.62, 6.38, 29.8], [-10.43, 1.59, 27.77], [-0.73, 0.3, 27.25], [-8.51, 5.34, 44.59], [-10.47, 4.23, 43.94], [-8.51, 3.1, 42.4], [-8.51, 5.32, 40.88], [-10.46, 4.21, 40.19], [-8.51, 5.31, 38.43], [-10.47, 4.21, 37.76], [-8.51, 3.08, 36.24], [-8.51, 5.31, 34.72], [-10.47, 4.2, 34.05], [-8.61, 5.31, 32.2], [-10.48, 4.14, 31.6], [-8.31, 2.99, 30.14], [-8.48, 5.26, 28.92], [-10.2, 4.03, 27.94], [-2.65, 1.99, 44.59], [-4.61, 0.88, 43.94], [-2.65, 6.45, 42.4], [-2.65, 1.96, 40.88], [-4.6, 0.86, 40.19], [-2.65, 1.96, 38.43], [-4.6, 0.86, 37.76], [-2.65, 6.43, 36.24], [-2.65, 1.96, 34.72], [-4.6, 0.85, 34.05], [-2.63, 1.91, 32.21], [-4.64, 0.93, 31.51], [-2.29, 6.14, 29.91], [-2.48, 1.77, 28.24], [-4.52, 0.91, 28.76], [-0.7, 5.34, 44.59], [-2.65, 4.23, 43.94], [-0.69, 3.1, 42.4], [-0.7, 5.32, 40.88], [-2.65, 4.21, 40.19], [-0.69, 5.31, 38.43], [-2.65, 4.21, 37.76], [-0.69, 3.08, 36.24], [-0.69, 5.31, 34.72], [-2.65, 4.2, 34.05], [-0.65, 5.26, 32.26], [-2.66, 4.17, 31.58], [-0.89, 2.94, 29.86], [-0.67, 4.99, 28.52], [-3.1, 4.06, 27.58], [-4.6, 5.34, 44.59], [-6.56, 4.23, 43.94], [-4.6, 3.1, 42.4], [-4.61, 5.32, 40.88], [-6.56, 4.21, 40.19], [-4.6, 5.31, 38.43], [-6.56, 4.21, 37.76], [-4.6, 3.08, 36.24], [-4.6, 5.31, 34.72], [-6.56, 4.2, 34.05], [-4.55, 5.41, 32.25], [-6.53, 4.23, 31.65], [-4.71, 3.35, 30.26], [-4.64, 5.3, 28.77], [-6.59, 4.38, 27.97]], "largest_force_eV_per_A": 0.058}, "run_times": ["structure search with the learned potential PET-MAD and D3 (186 atoms): 483 s on 16 vCPUs (AMD EPYC).", "r²SCAN+rVV10 potentials and edges of a bulk crystal in our DFT code, 2 runs (5 to 12 atoms): 6 to 10 s each on 16 vCPUs (AMD EPYC, Intel Xeon).", "HSE06 band edges of a bulk crystal in our DFT code, 2 runs (5 to 12 atoms): 7 to 13 s each on 16 vCPUs (AMD EPYC).", "r²SCAN+rVV10 relaxation of a slab in our DFT code, 7 runs (90 to 186 atoms): 101 to 809 s each on 16 vCPUs (AMD EPYC, Intel Xeon).", "r²SCAN+rVV10 single point of a slab in our DFT code, 7 runs (90 to 186 atoms): 30 to 637 s each on 16 vCPUs (AMD EPYC, Intel Xeon)."]}